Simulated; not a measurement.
{"formula": "FrTiPo2", "space_group": "C2/c", "property": "relaxed structure and formation energy", "method": {"name": "r²SCAN+rVV10", "program": "our DFT code", "known_error": "On compounds with a large volume per atom in our tests, it missed measured formation enthalpies by 0.06 eV per atom and volumes by 1.7% on average."}, "notes": ["A learned potential took the relaxation's first steps, and DFT finished it. No distortion of lower symmetry was looked for, except any that an order of spins or orbitals brings, so the crystal may be unstable against one.", "The values with spin–orbit coupling rest on a further run, with no atom moved and the spins started along c. All the others leave it out. In our tests on six compounds, our DFT code and VASP differed by 0.01 eV per atom on average in the coupling's effect on the formation energy.", "The hull is built from a list of measured and predicted phases of these elements, in the same method. Most of those were relaxed by a learned potential and then loosely by DFT, which in a few left the potential's cell as it was.", "The density takes Po's mass number as 209.", "Our list of phases has no other structure of this formula, so none was compared.", "Nearly all the compounds of Fr and Po from which the hull is built are copies of like elements' compounds, so a missing competing phase is likelier than usual.", "Polonium and francium have no stable isotopes, so this crystal is radioactive.", "Its gap is called direct or indirect in the zone of the magnetic cell, which is twice as large as the crystal's primitive cell and folds its bands.", "Without a U, the gap in r²SCAN+rVV10 of a compound with moments on an open d shell can be several times too narrow.", "r²SCAN+rVV10 can choose the wrong magnetic order, or give one to a crystal that really has none."], "caution": "Some of these results are doubtful; see the notes after them.", "values": {"formation_energy_eV_per_atom": -0.806, "energy_above_hull_meV_per_atom": 0, "band_gap_eV": 0.95, "gap_is_direct": false, "least_direct_gap_eV": 1.02, "density_g_per_cm3": 6.51, "volume_Å3_per_atom": 43.96, "magnetic_order": "antiferromagnetic", "kind_of_order_is_decided_in_this_method": true, "net_moment_μB_per_formula_unit": 0.0, "formation_energy_with_spin_orbit_eV_per_atom": -0.721, "band_gap_with_spin_orbit_eV": 0.93, "dimensions_of_bonding": 3, "is_polar": false, "nearest_neighbours_Å": {"Ti–Po": 2.75, "Fr–Po": 4.02}, "neighbours": {"Fr": "8 Po at 4.02 to 4.22 Å", "Ti": "4 Po (2 at 2.75 and 2 at 2.76 Å) and 2 Ti at 3.31 Å", "Po": "2 Ti at 2.75 and 2.76 Å (74° apart), 4 Fr at 4.02 to 4.22 Å and 1 Po at 4.23 Å"}, "lowest_mixture_of_other_formulas": [{"formula": "Fr2TiPo3", "space_group": "Cmcm", "share_of_atoms": 0.6, "formation_energy_eV_per_atom": -0.866, "structure_is_by_analogy": true}, {"formula": "FrTi3Po5", "space_group": "P6/mmm", "share_of_atoms": 0.225, "formation_energy_eV_per_atom": -0.678, "structure_is_by_analogy": true}, {"formula": "FrTi3Po3", "space_group": "P6_3/m", "share_of_atoms": 0.175, "formation_energy_eV_per_atom": -0.688, "structure_is_by_analogy": true}], "energy_above_that_mixture_meV_per_atom": -14}, "structure": {"cell": {"a": 8.324, "b": 13.922, "c": 6.618, "beta": 113.49}, "sites": [["Fr", "4e", 0, 0.143, 0.25], ["Ti", "4e", 0, 0.5011, 0.25], ["Po", "8f", 0.2029, 0.3872, 0.1033]], "relaxed_in": "r²SCAN+rVV10", "before_relaxation": {"source": "a guess, made by putting other elements into another crystal's structure, with its cell estimated from like compounds, by learned potentials and a fit to DFT's volumes", "space_group": "C2/c", "cell": {"a": 8.521, "b": 14.122, "c": 6.657, "beta": 113.06}, "sites": [["Fr", "4e", 0, 0.1421, 0.25], ["Ti", "4e", 0, 0.5009, 0.25], ["Po", "8f", 0.2049, 0.3905, 0.1037]]}}, "notes_on_the_results": {"notes": ["The formation energy is relative to bcc Fr (a calculated form, as the solid has never been made), ω-Ti (lower in r²SCAN+rVV10 than its usual form) and simple cubic Po.", "The relaxed crystal is itself among the listed phases, one built by analogy with a form of CsTiTe₂.", "Spin–orbit coupling changes the gap by at most a third, and on average narrows the direct gaps by under a third of the least one, so the bands are taken not to be inverted by it. Its band edges weren't searched for again with spin–orbit coupling, so its gap with that may be too wide."]}, "run_times": {"relaxation_and_ground_state": ["The learned potential PET-MAD, first guess at the structure, which DFT may not use (8 atoms): 13 s on 4 vCPUs (AMD EPYC).", "Our DFT code, r²SCAN+rVV10 single point, 8 runs (8 atoms): from 23 s (36 k-points, light settings) to 91 s (4×4×4 k-mesh, spin-polarised, light settings) on 4 vCPUs (Intel Xeon), summing to 8.7 min.", "Our DFT code, r²SCAN+rVV10 single point, 9 runs (spin-polarised): from 17 s (16 atoms, 18 k-points, light settings) to 1.8 min (32 atoms, 16 k-points, light settings) on 16 vCPUs, summing to 6.0 min.", "Our DFT code, r²SCAN+rVV10 relaxation, 4 runs (spin-polarised): from 71 s (8 atoms, 128 k-points, 2 steps) to 5.7 min (8 atoms, 48 k-points, 26 steps) on 16 vCPUs, summing to 12 min.", "Our DFT code, r²SCAN+rVV10 single point with band energies, 3 runs (16 atoms, spin-polarised): from 1.8 min (18 k-points, bands at 13 k-points) to 6.7 min (64 k-points, bands at 108 k-points) on 16 vCPUs (Intel Xeon), summing to 12 min.", "Our DFT code, r²SCAN+rVV10+SOC single point with band energies (16 atoms, 18 k-points, bands at 13 k-points): 11 min on 16 vCPUs (Intel Xeon).", "Together these used 11 vCPU-hours."]}}